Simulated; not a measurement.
{"formula": "Fr2RbRuF6", "space_group": "Fm-3m", "property": "effective masses", "method": {"name": "r²SCAN without spin–orbit coupling or phonons, as the bare bands' conductivity masses, averaged over each edge's carriers at 300 K", "program": "The DFT code and BoltzTraP2 26.3.1"}, "notes": ["The distance to the next band is the least at one k-point, among the states within 0.1 eV of the edge.", "The masses are averaged over magnetic domains.", "A density-of-states mass is that of one band with both spins which would hold as many carriers.", "Spin–orbit coupling on its heavy atoms can change the masses markedly.", "The moments are held in their order, which a real crystal may have lost at 300 K. Another order, even of nearly the same energy, can halve or double a heavy mass.", "The remaining notes are on the crystal's structure and ground state.", "Nearly all the compounds of Fr from which the hull is built are copies of like elements' compounds, so a missing competing phase is likelier than usual.", "The magnetic orders were compared without spin–orbit coupling, which is strong on Ru, and can change which is lowest.", "r²SCAN can choose the wrong magnetic order, or give one to a crystal that really has none."], "caution": "Some of these results are doubtful; see the notes after them.", "structure": {"cell": {"a": 9.363}, "sites": [["Fr", "8c", 0.25, 0.25, 0.25], ["Rb", "4a", 0, 0, 0], ["Ru", "4b", 0.5, 0.5, 0.5], ["F", "24e", 0.2856, 0, 0]], "relaxed_in": "r²SCAN", "starting_structure": "a guess, made by putting other elements into another crystal's structure, with its cell estimated from like compounds, by learned potentials and a fit to DFT's volumes"}, "values": {"electron_mass_mₑ": 15, "electron_density_of_states_mass_mₑ": 6.1, "effective_density_of_conduction_states_at_300_K_per_cm3": 3.8e+20, "conduction_bottom_at": "X", "distance_to_the_next_conduction_band_of_its_spin_eV": 1.72, "distance_to_the_conduction_bottom_of_the_other_spin_eV": 1.59, "hole_mass_mₑ": 37, "hole_density_of_states_mass_mₑ": 25, "effective_density_of_valence_states_at_300_K_per_cm3": 3.2e+21, "valence_top_at": "X", "distance_to_the_next_valence_band_of_its_spin_eV": 0.0, "distance_to_the_valence_top_of_the_other_spin_eV": 0.38}, "ground_state": {"method": "r²SCAN", "program": "dft", "energy_above_hull_meV_per_atom": 0, "magnetic_order": "ferromagnetic", "kind_of_order_is_decided_in_this_method": false}, "notes_on_the_results": {"notes": ["The valence band comes within 0.02 eV of its top at X too.", "The gap of these bands, 0.81 eV, is well under HSE06's, 2.66, so their edges may be other states than the real ones, or have other shapes.", "The interpolation failed our checks on a uniform k-mesh of 245 points, so these masses are from one of 729, with any finer points near the band edges.", "The remaining notes are on the crystal's structure and ground state.", "The magnetic order is undecided, since the lowest states are too close to rank with confidence.", "A distortion to a lower symmetry strains the crystal by up to 0.9% and shifts atoms by up to 0.03 Å, which is averaged out in the structure that is given.", "Without a U, the gap in r²SCAN of a compound with moments on an open d shell can be several times too narrow."], "on_the_method": {"known_error": "We have no test on magnets or on bands as narrow as its electrons' and holes', whose masses depend strongly on the functional, and whose real carriers often hop as small polarons."}}, "run_times": {"this_property": ["r²SCAN single point with band energies, 9 runs (10 atoms, 200 k-points, spin-polarised): from 10 s (bands at 65 k-points) to 43 s (bands at 320 k-points) on 16 vCPUs, summing to 3.5 min.", "r²SCAN single point with band energies (10 atoms, 200 k-points, bands at 1 k-point, spin-polarised): 26 s on 4 vCPUs (AMD EPYC).", "BoltzTraP2, band interpolation and Boltzmann transport, 2 runs (10 atoms, 5 bands): 5 s (63 irreducible k-points) and 8 s (273 irreducible k-points) on 4 vCPUs (Intel Xeon).", "Together these used 58 vCPU-minutes."]}}